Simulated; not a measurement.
{"material": "I-43d Bi₄Ge₃O₁₂(110) on R-3c LaAlO₃(11-20)", "family": "junctions of semiconductors and insulators", "design": {"substrate": "LaAlO3", "film": "Bi4Ge3O12", "fit": 1}, "method": "One abrupt interface between two stoichiometric slabs in vacuum, at 0 K, with the film strained to the substrate. Indices are on the axes of each space group's standard setting. Each crystal was relaxed beforehand in r²SCAN+rVV10 in VASP. The learned potential PET-MAD ranked its faces and endings, and with D3 chose the arrangement, and but for magnetic metals and some other magnets set the film's thinning and inner displacements and each slab's far face, which DFT holds as they are. r²SCAN+rVV10 in our DFT code (PAW, 480 eV, dipole correction) relaxed up to 6 Å on each side of the interface, and the same atoms of each slab alone, for up to three pairs of endings. The values are those of the pair with the highest work of separation less the cost of its two cuts, which is the potential's less what the bare slabs gain in DFT. Band edges are those of the unstrained bulk crystals in HSE06, plus any spin–orbit shift, lined up by the atoms' potentials in each slab's middle, and followed to the interface along any field there. The spin–orbit shifts of Bi₄Ge₃O₁₂ are HSE06's own, on that build. They're how far the whole zone's edges move, against the mean potential, when the coupling is turned on. The spin–orbit shifts of LaAlO₃ are from r²SCAN in VASP. For LaAlO₃, VASP's first run ended with a residual of over 0.02 in its density, so the shifts are a second's, which left the kinetic energy's density unmixed.", "check_against_measurements": {"summary": "The valence offsets were compared with published measurements on 103 pairs, whatever face was measured, and the conduction offsets on 40, many of them derived from measured gaps. They were 0.91 and 0.93 eV off (root mean square). Half of the valence offsets were within 0.38 eV, but 19 missed by over 1 eV, and the worst by 3.9 eV. Sorted afterwards, those with a face that is said to be made neutral by a partly filled plane, or with a warning of a field, did no better than predicting no change, and those with a gap of over 6 eV were about 1.2 eV off. The work and the dipole are unchecked. About a fifth of the library was added after this comparison: most of its magnets, ordered alloys and semimetals, every crystal of over 24 atoms, and those with Pr, Nd or a noble gas.", "properties": {"valence offset": {"bar": "missed, with a mean error in a change of 0.92 eV, against a bar of 0.35 and 1.76 for predicting no change", "least_change_taken_as_resolved": "0.95 eV"}, "conduction offset": {"bar": "missed, with a mean error in a change of 0.70 eV, against a bar of 0.35 and 1.42 for predicting no change", "least_change_taken_as_resolved": "0.95 eV"}}}, "warnings": ["Only those faces of Bi₄Ge₃O₁₂ that have small cells were tried, so it may have one of lower energy.", "Nothing tests how far the two crystals would react in time, or whether this interface could be grown. Other faces, endings or oxygen contents can give very different values."], "caution": "Some of these results are doubtful; see the notes after them.", "substrate": {"formula": "LaAlO3", "space_group": "R-3c", "lattice_lengths_A": [5.35, 5.35, 13.066], "face": "(11-20)", "cells_in_the_ending": 1, "outer_planes_before_relaxing": "O₂, La₂Al₂O at 1.2 Å, O at 1.4 Å, O₄ at 2.6 Å (the cut goes through a plane of O₄, and leaves it partly filled, with O₂)", "on_the_relaxed_bare_face": "each element's outermost atom lies at a depth of 0.0 Å for O, 0.9 Å for La and 1.1 Å for Al", "hse06_gap_eV": 5.29, "r2scan_rvv10_gap_without_spin_orbit_coupling_eV": 4.34, "spin_orbit_coupling_included": true, "bare_ionisation_energy_eV": 7.59, "bare_electron_affinity_eV": 2.3}, "film": {"formula": "Bi4Ge3O12", "space_group": "I-43d", "lattice_lengths_A": [10.468, 10.468, 10.468], "face": "(110)", "cells_in_the_ending": 1, "outer_planes_before_relaxing": "O, Bi at 0.6 Å, O at 1.0 Å, GeO₂ at 1.7 Å (the cut goes through a plane of GeO₂, and leaves it partly filled, with O)", "on_the_relaxed_bare_face": "each element's outermost atom lies at a depth of 0.0 Å for O, 0.6 Å for Bi and 1.1 Å for Ge", "note": "The lattice lengths are the unstrained crystal's, and the bare levels the strained film's.", "hse06_gap_eV": 4.44, "r2scan_rvv10_gap_without_spin_orbit_coupling_eV": 4.15, "spin_orbit_coupling_included": true, "bare_ionisation_energy_eV": 7.38, "bare_electron_affinity_eV": 2.94}, "fit": "1 cell of Bi₄Ge₃O₁₂(110) on 2 of LaAlO₃(11-20), with [1-11] along [1-102], in 80.7 Å² and 235 atoms; the film is strained by +2.2% and +1.9% in the plane and −0.8% along its normal", "values": {"valence_offset_eV": -0.89, "conduction_offset_eV": -1.73, "work_of_separation_J_per_m2": 1.32, "shortest_distance_across_A": 1.84, "interface_dipole_eV": -1.09, "alignment": "staggered (type II), with the lower conduction edge in Bi₄Ge₃O₁₂ and the higher valence edge in LaAlO₃"}, "standard_errors": {}, "definitions": {"valence_offset_eV": "The film's valence edge less the substrate's.", "conduction_offset_eV": "The film's conduction edge less the substrate's.", "work_of_separation_J_per_m2": "The energy to part the interface into two relaxed slabs, with the film still strained.", "shortest_distance_across_A": "The shortest distance between an atom of the substrate and one of the film.", "interface_dipole_eV": "How far joining raises the film's levels against the substrate's, from where a common vacuum level puts them."}, "search": ["the learned potential PET-MAD, with D3's dispersion, relaxed 64 placings of 6 pairs of endings, and has a work of separation of 1.46 J/m² for this one", "LaAlO₃ ends, before relaxing and in one cell of its face, in O₂, La₂Al₂O at 1.2 Å, O at 1.4 Å, O₄ at 2.6 Å (the cut goes through a plane of O₄, and leaves it partly filled, with O₂)", "Bi₄Ge₃O₁₂ ends, before relaxing and in one cell of its face, in O, Bi at 0.6 Å, O at 1.0 Å, GeO₂ at 1.7 Å (the cut goes through a plane of GeO₂, and leaves it partly filled, with O)"], "other_endings": ["in the same DFT with LaAlO₃ ending in O₂, La₂Al₂O at 1.4 Å, O at 1.6 Å, O₄ at 2.8 Å (the cut goes through a plane of O₄, and leaves it partly filled, with O₂), which ranks 0.05 J/m² behind: valence offset −1.14 eV, conduction offset −1.99 eV, dipole −1.24 eV and work of separation 1.43 J/m², with a bare ionisation energy of 7.48 eV for LaAlO₃ and O–Al nearest across (its joined cell's furthest atom, of Bi, moved 1.62 Å; less sure, for a rearranged joined cell)", "in the same DFT with LaAlO₃ ending in O₂, La₂Al₂O at 1.4 Å, O at 1.6 Å, O₄ at 2.8 Å (the cut goes through a plane of O₄, and leaves it partly filled, with O₂), which ranks 0.06 J/m² behind: valence offset −0.75 eV, conduction offset −1.60 eV, dipole −1.06 eV and work of separation 1.36 J/m², with a bare ionisation energy of 7.69 eV for LaAlO₃ and O–Al nearest across (its joined cell's furthest atom, of Bi, moved 1.64 Å; less sure, for a rearranged joined cell)"], "bonding": "shortest distance across 1.84 Å (O–Al, the film's atom first); contacts within 1.17 times their covalent radii and 0.7 Å of both atoms' shortest: O–Al 2.5 per nm² at 1.84–1.89 Å, Ge–O 1.2 per nm² at 1.89 Å, Bi–O 2.5 per nm² at 2.06–2.17 Å, O–La 6.2 per nm² at 2.54–3.09 Å", "structure": {"cell_A": [[5.319, 7.558, 0.0], [-5.36, 7.558, 0.0], [0.0, 0.0, 50.4]], "symbols": "O O O La La Al Al O O O O O O La La Al Al O O O O O O La La Al Al O O O O O O La La Al Al O O O O O O La La Al Al O O O O O O La La Al Al O O O O O O La La Al Al O O O O O O La La Al Al O O O O O O La La Al Al O O O O O O La La Al Al O O O O O O La La Al Al O O O O O O La La Al Al O O O O O O La La Al Al O O O O O O La La Al Al O O O O Bi O Ge O O Bi O O Ge O O Bi O O Ge O O Bi Bi O O Ge O O Bi O O Ge O O Bi O O Ge O O Bi Bi O O Ge O O Bi O O Ge O O Bi O O Ge O O Bi Bi O O Ge O O Bi O O Ge O O Bi O O Ge O O Bi Bi O O Ge O O Bi O O Ge O O Bi O O Ge O Bi O", "substrate_atoms": 140, "positions_from_the_learned_potential_A": [[1.66, 3.76, 6.67], [-1.7, 7.58, 6.67], [-0.03, 13.23, 7.58], [2.65, 5.67, 7.6], [-2.7, 9.45, 7.64], [5.11, 7.54, 7.77], [0.18, 11.36, 7.76], [-0.03, 9.45, 7.7], [-1.47, 11.38, 8.77], [1.41, 7.51, 8.78], [4.13, 7.5, 9.27], [1.18, 3.83, 9.27], [-2.69, 9.45, 10.26], [-0.03, 9.45, 10.36], [-0.03, 13.23, 10.38], [-2.7, 11.33, 10.36], [2.65, 7.57, 10.36], [2.65, 5.67, 10.45], [-4.14, 7.64, 11.58], [-1.25, 11.26, 11.58], [1.46, 3.69, 11.84], [-1.49, 7.64, 11.84], [-0.04, 13.23, 12.89], [2.65, 5.67, 13.04], [-2.7, 9.45, 13.04], [5.32, 7.56, 13.04], [-0.03, 11.34, 13.04], [-0.03, 9.45, 13.19], [-1.44, 11.44, 14.3], [1.39, 7.45, 14.3], [4.06, 7.45, 14.45], [1.25, 3.89, 14.45], [-2.7, 9.45, 15.56], [-0.03, 9.45, 15.71], [-0.04, 13.23, 15.71], [2.66, 3.78, 15.71], [2.65, 7.56, 15.71], [2.65, 5.67, 15.86], [-4.1, 7.66, 16.98], [-1.29, 11.23, 16.98], [1.4, 3.67, 17.13], [-1.43, 7.66, 17.13], [-0.04, 13.23, 18.24], [2.65, 5.67, 18.39], [-2.7, 9.45, 18.39], [5.32, 7.56, 18.39], [-0.03, 11.34, 18.39], [-0.03, 9.45, 18.54], [-1.49, 11.42, 19.57], [1.41, 7.46, 19.6], [4.06, 7.47, 19.77], [1.22, 3.87, 19.82], [-2.73, 9.46, 20.87], [-0.04, 9.48, 21.02], [-0.08, 13.27, 21.06], [2.65, 3.78, 21.07], [2.65, 7.54, 21.04], [2.64, 5.66, 21.13], [-4.15, 7.57, 22.22], [-1.21, 11.29, 22.14], [1.47, 3.74, 22.61], [-1.56, 7.78, 22.64], [0.12, 13.18, 23.62], [2.57, 5.61, 23.94], [-2.68, 9.58, 24.2], [-5.28, 7.57, 23.69], [-0.17, 11.34, 23.59], [0.01, 1.88, 23.71], [-1.53, 11.46, 24.78], [1.04, 7.34, 24.93], [1.64, 11.32, 6.67], [3.64, 7.58, 6.67], [-0.01, 5.67, 7.58], [-2.69, 5.67, 7.6], [2.64, 9.45, 7.64], [-0.23, 7.54, 7.77], [0.2, 3.8, 7.76], [-0.01, 1.89, 7.7], [-1.45, 3.82, 8.77], [-3.92, 7.51, 8.78], [-1.21, 7.5, 9.27], [1.16, 11.39, 9.27], [2.65, 9.45, 10.26], [-0.0, 1.89, 10.36], [-0.01, 5.67, 10.38], [2.64, 11.33, 10.36], [-2.69, 7.57, 10.36], [-2.69, 5.67, 10.45], [1.2, 7.64, 11.58], [-1.23, 3.7, 11.58], [1.43, 11.25, 11.84], [3.85, 7.64, 11.84], [-0.02, 5.67, 12.89], [-2.68, 5.67, 13.04], [2.64, 9.45, 13.04], [-0.02, 7.56, 13.04], [-0.01, 3.78, 13.04], [-0.01, 1.89, 13.19], [-1.42, 3.89, 14.3], [-3.95, 7.45, 14.3], [-1.28, 7.45, 14.45], [1.23, 11.44, 14.45], [2.64, 9.45, 15.56], [-0.01, 1.89, 15.71], [-0.02, 5.67, 15.71], [2.64, 11.34, 15.71], [-2.69, 7.56, 15.71], [-2.68, 5.67, 15.86], [1.24, 7.66, 16.98], [-1.27, 3.67, 16.98], [1.38, 11.23, 17.13], [3.91, 7.66, 17.13], [-0.02, 5.67, 18.24], [-2.68, 5.67, 18.39], [2.64, 9.45, 18.39], [-0.02, 7.56, 18.39], [-0.01, 3.78, 18.39], [-0.01, 1.89, 18.54], [-1.46, 3.88, 19.6], [-3.92, 7.44, 19.6], [-1.25, 7.48, 19.84], [1.21, 11.44, 19.83], [2.62, 9.44, 20.91], [0.01, 1.86, 21.11], [0.02, 5.63, 21.02], [2.65, 11.32, 21.05], [-2.7, 7.6, 21.08], [-2.63, 5.67, 21.18], [1.22, 7.64, 22.24], [-1.26, 3.64, 22.27], [1.46, 11.25, 22.6], [3.92, 7.61, 22.41], [-0.22, 5.7, 23.42], [-2.65, 5.67, 23.59], [2.68, 9.39, 23.77], [-0.0, 7.61, 23.52], [-0.08, 3.74, 23.7], [0.03, 9.49, 23.78], [-1.69, 3.75, 24.96], [-3.76, 7.57, 24.88], [-0.67, 9.76, 43.73], [0.32, 2.03, 43.19], [0.28, 4.22, 43.25], [-1.81, 9.08, 42.65], [-2.74, 7.6, 42.88], [-3.2, 10.04, 42.08], [1.25, 9.75, 42.35], [-1.21, 2.7, 41.78], [5.05, 7.65, 41.99], [-0.5, 4.36, 41.71], [-0.53, 8.91, 41.36], [-1.47, 5.73, 41.32], [-3.47, 6.52, 41.23], [3.26, 5.53, 41.26], [2.07, 8.06, 41.17], [3.65, 7.2, 41.01], [1.29, 11.13, 40.73], [0.51, 4.35, 40.26], [2.62, 3.92, 40.06], [0.02, 7.37, 39.89], [-2.32, 7.65, 39.66], [4.21, 7.52, 39.36], [0.76, 10.89, 39.06], [-0.55, 12.02, 38.79], [0.19, 9.25, 38.74], [-0.88, 2.42, 38.76], [1.24, 1.98, 38.61], [2.17, 5.32, 38.37], [-3.21, 8.12, 38.18], [2.11, 11.09, 37.95], [-4.1, 6.65, 37.79], [-0.94, 13.79, 37.59], [-0.01, 6.85, 37.54], [-0.47, 4.08, 37.37], [0.79, 5.3, 37.27], [4.2, 8.8, 36.97], [-2.27, 8.57, 36.76], [-0.13, 8.7, 36.34], [-2.79, 4.91, 36.33], [0.38, 12.35, 35.91], [1.55, 5.03, 35.71], [3.45, 9.08, 35.41], [2.18, 7.86, 35.3], [2.65, 10.63, 35.13], [-3.61, 10.01, 35.09], [-1.44, 10.43, 34.89], [-0.54, 7.32, 34.73], [-0.55, 11.89, 34.49], [-0.53, 1.43, 34.26], [3.87, 5.76, 34.09], [1.74, 6.23, 33.92], [-2.53, 5.56, 33.88], [-3.21, 8.31, 33.75], [-1.87, 7.17, 33.59], [1.54, 3.68, 33.31], [0.39, 11.53, 33.05], [2.53, 11.33, 32.65], [5.22, 7.54, 32.68], [3.07, 7.75, 32.28], [-1.14, 7.46, 32.02], [0.8, 3.39, 31.74], [-0.53, 4.53, 31.58], [0.14, 1.78, 31.46], [-0.94, 10.01, 31.41], [1.18, 9.54, 31.24], [-3.21, 5.22, 31.07], [2.14, 8.11, 30.85], [1.98, 3.44, 30.48], [1.22, 6.73, 30.3], [-0.94, 6.21, 30.29], [0.06, 14.5, 30.24], [-0.61, 11.78, 30.27], [0.71, 12.88, 30.02], [-0.98, 8.99, 29.38], [3.16, 8.7, 29.5], [0.21, 1.28, 29.16], [2.39, 4.81, 28.68], [0.4, 5.08, 27.94], [1.41, 12.48, 28.47], [-2.02, 9.12, 27.97], [-3.16, 7.75, 28.26], [-3.1, 10.46, 27.74], [2.13, 10.2, 28.22], [-1.26, 3.21, 27.73], [5.03, 7.47, 27.47], [-0.59, 4.29, 26.43], [-1.27, 8.8, 26.43], [-1.37, 5.96, 26.31], [-3.75, 6.38, 26.72], [2.6, 6.11, 26.77], [2.47, 8.9, 26.55], [3.57, 7.52, 26.53], [0.79, 4.03, 25.33], [0.36, 7.27, 26.89], [3.99, 7.47, 24.87]], "relaxed_positions_A": [[1.66, 3.76, 6.67], [-1.7, 7.58, 6.67], [-0.03, 13.23, 7.58], [2.65, 5.67, 7.6], [-2.7, 9.45, 7.64], [5.11, 7.54, 7.77], [0.18, 11.36, 7.76], [-0.03, 9.45, 7.7], [-1.47, 11.38, 8.77], [1.41, 7.51, 8.78], [4.13, 7.5, 9.27], [1.18, 3.83, 9.27], [-2.69, 9.45, 10.26], [-0.03, 9.45, 10.36], [-0.03, 13.23, 10.38], [-2.7, 11.33, 10.36], [2.65, 7.57, 10.36], [2.65, 5.67, 10.45], [-4.14, 7.64, 11.58], [-1.25, 11.26, 11.58], [1.46, 3.69, 11.84], [-1.49, 7.64, 11.84], [-0.04, 13.23, 12.89], [2.65, 5.67, 13.04], [-2.7, 9.45, 13.04], [5.32, 7.56, 13.04], [-0.03, 11.34, 13.04], [-0.03, 9.45, 13.19], [-1.44, 11.44, 14.3], [1.39, 7.45, 14.3], [4.06, 7.45, 14.45], [1.25, 3.89, 14.45], [-2.7, 9.45, 15.56], [-0.03, 9.45, 15.71], [-0.04, 13.23, 15.71], [2.66, 3.78, 15.71], [2.65, 7.56, 15.71], [2.65, 5.67, 15.86], [-4.1, 7.66, 16.98], [-1.29, 11.23, 16.98], [1.4, 3.67, 17.13], [-1.43, 7.66, 17.13], [-0.04, 13.23, 18.24], [2.65, 5.67, 18.39], [-2.7, 9.45, 18.39], [5.32, 7.56, 18.39], [-0.03, 11.34, 18.39], [-0.03, 9.45, 18.54], [-1.48, 11.42, 19.59], [1.4, 7.46, 19.63], [4.06, 7.47, 19.79], [1.21, 3.87, 19.85], [-2.73, 9.46, 20.92], [-0.03, 9.47, 21.03], [-0.08, 13.27, 21.06], [2.66, 3.78, 21.08], [2.65, 7.53, 21.06], [2.64, 5.66, 21.17], [-4.13, 7.58, 22.26], [-1.21, 11.29, 22.16], [1.48, 3.75, 22.65], [-1.55, 7.75, 22.66], [0.12, 13.18, 23.67], [2.59, 5.61, 23.94], [-2.69, 9.57, 24.11], [-5.28, 7.57, 23.72], [-0.17, 11.33, 23.62], [0.01, 1.89, 23.75], [-1.55, 11.44, 24.79], [1.05, 7.35, 24.96], [1.64, 11.32, 6.67], [3.64, 7.58, 6.67], [-0.01, 5.67, 7.58], [-2.69, 5.67, 7.6], [2.64, 9.45, 7.64], [-0.23, 7.54, 7.77], [0.2, 3.8, 7.76], [-0.01, 1.89, 7.7], [-1.45, 3.82, 8.77], [-3.92, 7.51, 8.78], [-1.21, 7.5, 9.27], [1.16, 11.39, 9.27], [2.65, 9.45, 10.26], [-0.0, 1.89, 10.36], [-0.01, 5.67, 10.38], [2.64, 11.33, 10.36], [-2.69, 7.57, 10.36], [-2.69, 5.67, 10.45], [1.2, 7.64, 11.58], [-1.23, 3.7, 11.58], [1.43, 11.25, 11.84], [3.85, 7.64, 11.84], [-0.02, 5.67, 12.89], [-2.68, 5.67, 13.04], [2.64, 9.45, 13.04], [-0.02, 7.56, 13.04], [-0.01, 3.78, 13.04], [-0.01, 1.89, 13.19], [-1.42, 3.89, 14.3], [-3.95, 7.45, 14.3], [-1.28, 7.45, 14.45], [1.23, 11.44, 14.45], [2.64, 9.45, 15.56], [-0.01, 1.89, 15.71], [-0.02, 5.67, 15.71], [2.64, 11.34, 15.71], [-2.69, 7.56, 15.71], [-2.68, 5.67, 15.86], [1.24, 7.66, 16.98], [-1.27, 3.67, 16.98], [1.38, 11.23, 17.13], [3.91, 7.66, 17.13], [-0.02, 5.67, 18.24], [-2.68, 5.67, 18.39], [2.64, 9.45, 18.39], [-0.02, 7.56, 18.39], [-0.01, 3.78, 18.39], [-0.01, 1.89, 18.54], [-1.45, 3.87, 19.63], [-3.93, 7.45, 19.63], [-1.25, 7.49, 19.86], [1.2, 11.44, 19.86], [2.62, 9.44, 20.95], [0.01, 1.86, 21.1], [0.01, 5.64, 21.02], [2.65, 11.32, 21.07], [-2.71, 7.6, 21.09], [-2.64, 5.67, 21.2], [1.23, 7.64, 22.27], [-1.27, 3.65, 22.31], [1.46, 11.25, 22.63], [3.91, 7.6, 22.45], [-0.21, 5.69, 23.47], [-2.66, 5.66, 23.6], [2.68, 9.38, 23.77], [0.01, 7.6, 23.54], [-0.09, 3.75, 23.74], [0.02, 9.48, 23.8], [-1.73, 3.76, 25.02], [-3.75, 7.59, 24.93], [-0.65, 9.77, 43.76], [0.34, 2.04, 43.22], [0.3, 4.24, 43.29], [-1.79, 9.09, 42.68], [-2.73, 7.61, 42.92], [-3.19, 10.05, 42.11], [1.27, 9.76, 42.38], [-1.19, 2.72, 41.82], [5.06, 7.67, 42.03], [-0.48, 4.37, 41.74], [-0.51, 8.92, 41.4], [-1.46, 5.75, 41.35], [-3.45, 6.53, 41.26], [3.28, 5.54, 41.29], [2.09, 8.07, 41.21], [3.66, 7.21, 41.04], [1.3, 11.15, 40.76], [0.52, 4.36, 40.3], [2.64, 3.94, 40.09], [0.03, 7.38, 39.93], [-2.3, 7.67, 39.69], [4.23, 7.53, 39.39], [0.78, 10.91, 39.09], [-0.54, 12.03, 38.83], [0.2, 9.26, 38.77], [-0.86, 2.44, 38.79], [1.25, 2.0, 38.65], [2.18, 5.33, 38.41], [-3.19, 8.13, 38.22], [2.13, 11.11, 37.98], [-4.09, 6.67, 37.82], [-0.92, 13.8, 37.62], [0.01, 6.86, 37.58], [-0.46, 4.09, 37.4], [0.81, 5.31, 37.3], [4.22, 8.81, 37.0], [-2.26, 8.59, 36.79], [-0.11, 8.71, 36.38], [-2.77, 4.93, 36.37], [0.4, 12.36, 35.95], [1.56, 5.04, 35.74], [3.47, 9.09, 35.44], [2.2, 7.87, 35.34], [2.67, 10.64, 35.16], [-3.59, 10.02, 35.12], [-1.43, 10.44, 34.92], [-0.53, 7.33, 34.76], [-0.53, 11.91, 34.53], [-0.52, 1.45, 34.3], [3.88, 5.78, 34.12], [1.76, 6.24, 33.95], [-2.52, 5.58, 33.91], [-3.2, 8.32, 33.78], [-1.86, 7.18, 33.62], [1.56, 3.69, 33.34], [0.41, 11.54, 33.09], [2.55, 11.34, 32.69], [5.23, 7.56, 32.72], [3.09, 7.77, 32.31], [-1.12, 7.48, 32.06], [0.82, 3.4, 31.78], [-0.52, 4.54, 31.62], [0.16, 1.79, 31.49], [-0.92, 10.02, 31.44], [1.2, 9.56, 31.28], [-3.19, 5.23, 31.11], [2.15, 8.13, 30.89], [2.04, 3.46, 30.56], [1.24, 6.73, 30.37], [-0.91, 6.22, 30.29], [0.09, 14.53, 30.3], [-0.59, 11.79, 30.32], [0.72, 12.9, 30.05], [-0.98, 8.99, 29.46], [3.17, 8.72, 29.54], [0.23, 1.3, 29.16], [2.39, 4.82, 28.71], [0.39, 5.08, 28.06], [1.43, 12.5, 28.51], [-2.01, 9.13, 28.02], [-3.14, 7.75, 28.29], [-3.13, 10.44, 27.84], [2.11, 10.19, 28.26], [-1.27, 3.19, 27.78], [5.03, 7.49, 27.52], [-0.63, 4.28, 26.47], [-1.2, 8.85, 26.51], [-1.37, 5.97, 26.39], [-3.74, 6.39, 26.73], [2.6, 6.1, 26.82], [2.46, 8.89, 26.61], [3.57, 7.51, 26.57], [0.77, 4.03, 25.4], [0.36, 7.28, 26.91], [4.0, 7.48, 24.92]], "largest_force_eV_per_A": 0.119}, "notes_on_the_results": {"warnings": ["LaAlO₃'s bare levels, and so the dipole, are those of its partly filled plane, and may be far from a real surface's. So may the line-up, where the crystals hardly bond.", "Bi₄Ge₃O₁₂'s bare levels, and so the dipole, are those of its partly filled plane, and may be far from a real surface's. So may the line-up, where the crystals hardly bond.", "The joined cell has rearranged, moving an atom of Bi in Bi₄Ge₃O₁₂ by 1.6 Å, and another search could end elsewhere.", "The comparison with measurements had no search of the whole zone, and took every spin–orbit shift from r²SCAN, so it doesn't test how the edges of LaAlO₃ and Bi₄Ge₃O₁₂ are found here."]}, "run_times": ["structure search with the learned potential PET-MAD and D3 (235 atoms): 1,228 s on 16 vCPUs (Intel Xeon).", "r²SCAN+rVV10 potentials and edges of a bulk crystal in our DFT code, 2 runs (10 to 38 atoms): 9 to 28 s each on 16 vCPUs (AMD EPYC, Intel Xeon).", "HSE06 band edges of a bulk crystal in our DFT code (10 atoms): 6 s on 16 vCPUs (AMD EPYC).", "HSE06 band edges of a bulk crystal in our DFT code (38 atoms): 45 s on 60 vCPUs (AMD EPYC).", "r²SCAN+rVV10 relaxation of a slab in our DFT code, 7 runs (95 to 235 atoms): 69 to 1,019 s each on 16 vCPUs (AMD EPYC).", "r²SCAN+rVV10 single point of a slab in our DFT code, 3 runs (235 atoms): 287 to 408 s each on 60 vCPUs (Intel Xeon).", "r²SCAN+rVV10 single point of a slab in our DFT code, 4 runs (95 to 140 atoms): 79 to 181 s each on 16 vCPUs (AMD EPYC, Intel Xeon).", "HSE06 band edges of LaAlO₃, at listed points and over the zone, in our DFT code (10 atoms): 15 s on 16 vCPUs (AMD EPYC).", "HSE06 band edges of Bi₄Ge₃O₁₂, at listed points and over the zone, in our DFT code (38 atoms): 43 s on 16 vCPUs (AMD EPYC).", "HSE06 band edges of Bi₄Ge₃O₁₂ over the zone, without and with spin–orbit coupling, each started from r²SCAN, in our DFT code (38 atoms): 4,048 s on 16 vCPUs (Intel Xeon)."]}